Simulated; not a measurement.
{"formula": "TiIrCu", "space_group": "Cmcm", "property": "orbital make-up of the electronic states", "method": {"name": "r²SCAN, with Löwdin's projections of the states", "program": "our DFT code", "known_error": "In our tests on 61 crystals, our DFT code and VASP agreed within 0.05 eV on a centre and 1 point on a share nine times in ten, but another choice of orbitals often changes a share by 10 to 60% of itself, and typically moves a centre by 0.1 eV, or by 0.3 for an early metal's d and 0.7 for a metal's p."}, "notes": ["Our DFT code projects the states on free atoms' orbitals, made orthogonal by Löwdin's method, and our own script averages over energy, so counts and shares are approximate.", "A shell's centre is the mean energy of the middle 80% of its filled states, over all its element's atoms, and its marks are the means around their 10% and 90% points. Its count includes its share of the bonds, so a formally empty shell has one too.", "Energies are from the Fermi level, and states are counted down to −12 eV, or −17 for Ti 3d. A shell may have gaps between its marks, so its centre is a mean and needn't be a level. Weight in a distant band can pull a mark far out, and the centre too.", "Densities of states are of both spins, and are converged to about 5%, except beside narrow peaks and in dips. Those at the Fermi level are averaged over about 0.1 eV, so beside a steep edge they take in its tail.", "The rest of the states lies in shells that aren't named, such as most elements' outer s, or in no orbital, as between the atoms. Most metals' empty p shells aren't projected on, so their neighbours' counts and shares take in part of that weight.", "These states are calculated without spin–orbit coupling, which would split Ir 5d."], "structure": {"cell": {"a": 4.185, "b": 8.541, "c": 4.855}, "sites": [["Ti", "4c", 0, 0.2876, 0.25], ["Ir", "4c", 0, 0.6058, 0.25], ["Cu", "4a", 0, 0, 0]], "relaxed_in": "r²SCAN", "starting_structure": "a guess, made by putting other elements into a known structure and scaling its cell"}, "values": {"filled_shells": {"Ti 3d": {"electrons_per_atom": 2.8, "centre_eV": -2.3, "lower_mark_eV": -4.9, "upper_mark_eV": -0.3}, "Ir 5d": {"electrons_per_atom": 8.1, "centre_eV": -3.12, "lower_mark_eV": -5.0, "upper_mark_eV": -1.4}, "Cu 3d": {"electrons_per_atom": 9.7, "centre_eV": -3.1, "lower_mark_eV": -4.6, "upper_mark_eV": -1.7}}, "states_at_the_fermi_level_per_eV_per_atom": 0.74, "mean_states_per_eV_per_atom_in_ranges_from_the_fermi_level": {"−1.5 to 0 eV": 0.66, "−0.3 to 0 eV": 0.62, "0 to 0.3 eV": 0.69, "0 to 1.5 eV": 0.55}, "shares_at_the_fermi_level_percent": {"Ti 3d": 57, "Ir 5d": 11, "Cu 3d": 10, "the rest": 23}, "states_at_the_fermi_level_per_eV_per_atom_of_its_element": {"Ti 3d": 1.26, "Ir 5d": 0.24, "Cu 3d": 0.22}}, "ground_state": {"method": "r²SCAN", "program": "our DFT code", "energy_above_hull_meV_per_atom": 99, "magnetic_order": "none"}, "notes_on_the_results": {"notes": ["Within 1.5 eV of the Fermi level the density of states, per eV and atom and averaged over about 0.1 eV, is highest (1.23) at the lower end of that range. Within 1.5 eV of the Fermi level it is lowest (0.36) at +0.50 eV."]}, "run_times": {"this_property": ["Our DFT code, r²SCAN single point with density of states (6 atoms, 800 k-points, 4,536-point k-mesh for the density of states): 26 s on 16 vCPUs (AMD EPYC)."]}}